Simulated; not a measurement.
{"material": "Pnma LaScO₃(001) on Ia-3d Y₃Al₅O₁₂(110)", "family": "junctions of semiconductors and insulators", "design": {"substrate": "Y3Al5O12", "film": "LaScO3", "fit": 1}, "method": "One abrupt interface between two stoichiometric slabs in vacuum, at 0 K, with the film strained to the substrate. Indices are on the axes of each space group's standard setting. Each crystal was relaxed beforehand in r²SCAN+rVV10 in VASP. The learned potential PET-MAD ranked its faces and endings, and with D3 chose the arrangement, and but for magnetic metals and some other magnets set the film's thinning and inner displacements and each slab's far face, which DFT holds as they are. r²SCAN+rVV10 in our DFT code (PAW, 480 eV, dipole correction) relaxed up to 6 Å on each side of the interface, and the same atoms of each slab alone, for up to three pairs of endings. The values are those of the pair with the highest work of separation less the cost of its two cuts, which is the potential's less what the bare slabs gain in DFT. That pair's bare substrate is then looked up in a table, made once beforehand, of the slabs that this library's calculations relaxed for the same cut of that face. The lowest in the same cell and on the same k-mesh is taken, unless one on another mesh, or in a smaller cell that tiles this one, is clearly lower. Any with more paired anions is passed over. The table's slab is run as it stands, in this cell and on this k-mesh, and here it's 0.26 J/m² lower than the search's own. So the work of separation, the substrate's bare levels and the dipole are that slab's. The bare film is the search's own, and may not be its lowest. The field that carries the joined cell's band edges to the interface is still fitted with the search's own slab. Band edges are those of the unstrained bulk crystals in HSE06, plus any spin–orbit shift, lined up by the atoms' potentials in each slab's middle, and followed to the interface along any field there. The spin–orbit shifts of Y₃Al₅O₁₂ and LaScO₃ are from r²SCAN in VASP.", "check_against_measurements": {"summary": "The valence offsets were compared with published measurements on 103 pairs, whatever face was measured, and the conduction offsets on 40, many of them derived from measured gaps. They were 0.91 and 0.93 eV off (root mean square). Half of the valence offsets were within 0.38 eV, but 19 missed by over 1 eV, and the worst by 3.9 eV. Sorted afterwards, those with a face that is said to be made neutral by a partly filled plane, or with a warning of a field, did no better than predicting no change, and those with a gap of over 6 eV were about 1.2 eV off. The work and the dipole are unchecked. About a fifth of the library was added after this comparison: most of its magnets, ordered alloys and semimetals, every crystal of over 24 atoms, and those with Pr, Nd or a noble gas.", "properties": {"valence offset": {"bar": "missed, with a mean error in a change of 0.92 eV, against a bar of 0.35 and 1.76 for predicting no change", "least_change_taken_as_resolved": "0.95 eV"}, "conduction offset": {"bar": "missed, with a mean error in a change of 0.70 eV, against a bar of 0.35 and 1.42 for predicting no change", "least_change_taken_as_resolved": "0.95 eV"}}}, "warnings": ["Only those faces of Y₃Al₅O₁₂ that have small cells were tried, so it may have one of lower energy.", "Nothing tests how far the two crystals would react in time, or whether this interface could be grown. Other faces, endings or oxygen contents can give very different values."], "caution": "Some of these results are doubtful; see the notes after them.", "substrate": {"formula": "Y3Al5O12", "space_group": "Ia-3d", "lattice_lengths_A": [11.98, 11.98, 11.98], "face": "(110)", "cells_in_the_ending": 1, "outer_planes_before_relaxing": "O, YAl at 0.4 Å, O₃ at 1.0 Å, Y₂Al₂O₄ at 1.6 Å (the cut goes through a plane of O₄, and leaves it partly filled, with O)", "on_the_relaxed_bare_face": "each element's outermost atom lies at a depth of 0.0 Å for O, 0.6 Å for Y and 0.7 Å for Al", "hse06_gap_eV": 6.25, "r2scan_rvv10_gap_without_spin_orbit_coupling_eV": 5.06, "spin_orbit_coupling_included": true, "bare_ionisation_energy_eV": 7.45, "bare_electron_affinity_eV": 1.2}, "film": {"formula": "LaScO3", "space_group": "Pnma", "lattice_lengths_A": [5.786, 8.083, 5.672], "face": "(001)", "cells_in_the_ending": 1, "outer_planes_before_relaxing": "O₂, O at 0.6 Å, La₂Sc₂ at 1.2 Å, O at 1.7 Å", "on_the_relaxed_bare_face": "each element's outermost atom lies at a depth of 0.0 Å for O, 0.7 Å for La and 0.9 Å for Sc", "note": "The lattice lengths are the unstrained crystal's, and the bare levels the strained film's.", "hse06_gap_eV": 5.84, "r2scan_rvv10_gap_without_spin_orbit_coupling_eV": 4.51, "spin_orbit_coupling_included": true, "bare_ionisation_energy_eV": 6.42, "bare_electron_affinity_eV": 0.58}, "fit": "2 cells of LaScO₃(001) on 1 of Y₃Al₅O₁₂(110), with [1-10] along [1-1-1], in 101.5 Å² and 340 atoms; the film is strained by +4.8% and +3.5% in the plane and −3.0% along its normal", "values": {"valence_offset_eV": 0.43, "conduction_offset_eV": 0.02, "work_of_separation_J_per_m2": 2.14, "shortest_distance_across_A": 1.74, "interface_dipole_eV": -0.6, "alignment": "between types I and II, as the two conduction edges are nearly level"}, "standard_errors": {"valence_offset_eV": 0.11, "conduction_offset_eV": 0.11, "work_of_separation_J_per_m2": 0.04, "interface_dipole_eV": 0.33}, "definitions": {"valence_offset_eV": "The film's valence edge less the substrate's.", "conduction_offset_eV": "The film's conduction edge less the substrate's.", "work_of_separation_J_per_m2": "The energy to part the interface into two relaxed slabs, with the film still strained.", "shortest_distance_across_A": "The shortest distance between an atom of the substrate and one of the film.", "interface_dipole_eV": "How far joining raises the film's levels against the substrate's, from where a common vacuum level puts them.", "standard_errors": "Rough allowances for tied endings or joined cells, a field in a slab, charge in r²SCAN's bands or a semimetal's gap on the k-mesh. They aren't statistical, and leave out the method's own error."}, "search": ["the learned potential PET-MAD, with D3's dispersion, relaxed 48 placings of 2 pairs of endings, and has a work of separation of 2.50 J/m² for this one, against its own bare slabs", "Y₃Al₅O₁₂ ends, before relaxing and in one cell of its face, in O, YAl at 0.4 Å, O₃ at 1.0 Å, Y₂Al₂O₄ at 1.6 Å (the cut goes through a plane of O₄, and leaves it partly filled, with O)", "LaScO₃ ends, before relaxing and in one cell of its face, in O₂, O at 0.6 Å, La₂Sc₂ at 1.2 Å, O at 1.7 Å"], "other_endings": ["with LaScO₃ ending in O, O at 0.5 Å, O at 1.1 Å, La₂Sc₂ at 1.7 Å (the cut goes through a plane of O₂, and leaves it partly filled, with O), the search's own cells rank 0.05 J/m² behind in the same DFT, and that pair was taken no further", "another pair of endings ties with the first, in this ranking or in the potential's alone, so its values could have come first"], "bonding": "shortest distance across 1.74 Å (O–Al, the film's atom first); contacts within 1.17 times their covalent radii and 0.7 Å of both atoms' shortest: O–Al 3.0 per nm² at 1.74–1.77 Å, Sc–O 4.9 per nm² at 1.97–2.68 Å, O–Y 3.0 per nm² at 2.15–2.55 Å, La–O 3.0 per nm² at 2.41–3.06 Å", "structure": {"cell_A": [[10.375, 0.0, 0.0], [-3.458, 9.782, 0.0], [0.0, 0.0, 53.76]], "symbols": "O Y Al O O O Y Y Al Al O O O O O O O O Al Al Al Al O O O O O O O O Y Y Al Al O O O O Y Y Al Al O O O O Y Y Al Al O O O O O O O O Al Al Al Al O O O O O O O O Y Y Al Al O O O O Y Y Al Al O O O O Y Y Al Al O O O O O O O O Al Al Al Al O O O O O O O O Y Y Al Al O O O O Y Y Al Al O O O O Y Y Al Al O O O O O O O O Al Al Al Al O O O O O O O O Y Y Al Al O O O O Y Y Al Al O O O O Y Y Al Al O O O O O O O O Al Al Al Al O O O O O O O O Y Y Al Al O O O Y Al O O O O La Sc Sc La O O O O O O La Sc Sc La O O O O O O La Sc Sc La O O O O O O La Sc Sc La O O O O O O La Sc Sc La O O O O O O La Sc Sc La O O O O O O La Sc Sc La O O O O O O La Sc Sc La O O O O O O La Sc Sc La O O O O O O La Sc Sc La O O O O O O La Sc Sc La O O O O O O La Sc Sc La O O O O O O La Sc Sc La O O O O O O La Sc Sc La O O O", "substrate_atoms": 200, "positions_from_the_learned_potential_A": [[2.89, 2.3, 6.77], [6.27, 4.74, 7.13], [4.39, 2.21, 7.54], [6.03, 1.92, 6.87], [2.37, 5.06, 7.55], [-0.4, 4.88, 7.48], [1.13, 3.18, 7.64], [0.95, 6.58, 7.97], [4.17, 7.96, 8.18], [7.53, 1.71, 7.86], [9.15, 1.07, 7.77], [2.61, 8.51, 7.88], [7.46, 6.0, 8.22], [4.8, 3.78, 8.3], [4.73, 6.34, 8.11], [7.62, 3.45, 8.31], [0.26, 8.62, 8.85], [1.24, 1.22, 8.86], [10.16, 0.24, 9.06], [-1.57, 4.86, 8.91], [3.47, 4.93, 8.98], [1.76, 9.61, 9.1], [6.73, 1.01, 9.32], [5.3, 8.72, 9.23], [2.34, 3.56, 9.67], [-0.52, 6.25, 9.73], [-0.54, 3.62, 9.86], [2.37, 6.26, 9.84], [-2.57, 8.49, 9.92], [4.19, 1.4, 9.33], [6.21, 6.73, 9.97], [6.19, 3.14, 10.13], [2.49, 1.82, 9.89], [-0.86, 7.96, 10.0], [4.67, 4.9, 10.54], [7.5, 4.93, 10.57], [2.14, 9.02, 10.79], [9.82, 0.8, 10.78], [0.88, 4.87, 11.08], [7.76, 0.02, 11.21], [2.6, 7.35, 11.18], [9.49, 2.49, 11.14], [4.29, 7.56, 11.59], [7.8, 2.3, 11.61], [-0.49, 8.42, 11.71], [2.28, 1.38, 11.62], [4.28, 0.58, 12.22], [-2.61, 9.16, 12.14], [7.79, 5.51, 12.19], [4.31, 4.3, 12.15], [5.27, 2.79, 12.19], [6.8, 6.98, 12.22], [0.14, 3.12, 12.42], [1.59, 6.66, 12.42], [-0.89, 5.78, 12.56], [2.62, 4.0, 12.56], [5.65, 9.19, 13.08], [6.45, 0.59, 13.08], [6.92, 2.45, 13.25], [1.73, 2.45, 13.25], [5.19, 7.34, 13.25], [-0.0, 7.34, 13.25], [4.72, 5.48, 13.42], [7.38, 4.3, 13.42], [0.89, 8.89, 13.94], [0.84, 0.89, 13.94], [3.32, 1.77, 14.08], [-1.59, 8.01, 14.08], [8.51, 2.06, 14.25], [3.6, 7.72, 14.25], [-0.86, 4.28, 14.31], [2.59, 5.5, 14.31], [2.59, 9.17, 14.31], [9.51, 0.61, 14.31], [0.47, 6.26, 14.77], [1.26, 3.52, 14.77], [6.08, 7.16, 14.94], [6.02, 2.62, 14.94], [2.59, -0.0, 15.37], [6.05, 4.89, 15.37], [7.78, 7.34, 15.37], [4.32, 2.45, 15.37], [8.18, 5.67, 15.79], [3.92, 4.11, 15.79], [9.21, 0.08, 15.96], [2.9, 9.7, 15.96], [4.32, 7.95, 16.42], [7.78, 1.83, 16.42], [0.86, 3.06, 16.42], [0.86, 6.72, 16.42], [2.57, 6.26, 16.48], [-0.84, 3.52, 16.48], [4.02, 1.28, 16.65], [-2.29, 8.51, 16.65], [1.17, 1.36, 16.79], [0.56, 8.42, 16.79], [7.05, 3.83, 17.32], [5.05, 5.95, 17.32], [3.46, 4.89, 17.48], [5.19, -0.0, 17.48], [0.0, 0.0, 17.48], [-1.73, 4.89, 17.48], [-0.14, 5.95, 17.65], [1.87, 3.83, 17.65], [5.75, 8.42, 18.17], [6.35, 1.36, 18.17], [2.9, 8.51, 18.31], [9.21, 1.28, 18.31], [4.35, 3.52, 18.48], [7.75, 6.26, 18.48], [2.59, 1.83, 18.54], [-0.86, 7.95, 18.54], [6.05, 6.72, 18.54], [6.05, 3.06, 18.54], [-2.29, 9.7, 19.0], [4.02, 0.08, 19.0], [-1.26, 4.11, 19.17], [2.99, 5.67, 19.17], [4.32, 9.78, 19.6], [0.86, 4.89, 19.6], [-0.86, 2.45, 19.6], [2.59, 7.34, 19.6], [0.84, 2.62, 20.03], [0.89, 7.16, 20.03], [6.45, 3.52, 20.2], [5.65, 6.26, 20.2], [7.78, 5.5, 20.66], [4.32, 4.28, 20.66], [4.32, 0.61, 20.66], [-2.59, 9.17, 20.66], [-1.59, 7.72, 20.72], [3.32, 2.06, 20.72], [3.6, 8.01, 20.89], [8.51, 1.77, 20.89], [6.02, 0.89, 21.03], [6.08, 8.89, 21.03], [2.2, 4.3, 21.55], [-0.47, 5.48, 21.55], [-0.0, 7.34, 21.72], [5.19, 7.34, 21.72], [1.73, 2.45, 21.72], [6.92, 2.45, 21.72], [1.26, 0.59, 21.89], [0.47, 9.19, 21.89], [7.82, 4.0, 22.41], [4.28, 5.78, 22.42], [6.78, 6.67, 22.54], [5.32, 3.13, 22.54], [1.62, 6.98, 22.8], [0.12, 2.8, 22.77], [2.6, 9.16, 22.76], [9.52, 0.6, 22.81], [-0.84, 4.28, 22.79], [2.58, 5.49, 22.82], [7.38, 1.37, 23.18], [4.7, 8.38, 23.24], [2.61, 2.28, 23.39], [-0.88, 7.54, 23.38], [6.05, 4.88, 23.84], [-0.89, 9.78, 23.77], [4.3, 2.49, 23.81], [-2.56, 7.32, 23.8], [4.65, 0.79, 24.14], [-2.94, 8.98, 24.31], [2.31, 4.96, 24.5], [-0.5, 4.88, 24.39], [0.96, 3.11, 24.96], [0.89, 6.68, 25.06], [4.35, 7.83, 24.86], [7.75, 1.95, 24.77], [9.34, 1.24, 25.03], [2.74, 8.53, 25.16], [7.51, 6.16, 25.07], [4.65, 3.56, 25.15], [4.63, 6.16, 25.29], [7.47, 3.6, 25.21], [0.18, 8.77, 25.82], [1.66, 1.02, 25.8], [-3.3, 9.7, 26.05], [-1.63, 4.92, 25.95], [3.42, 4.87, 26.13], [5.04, 0.16, 25.76], [6.56, 1.21, 25.85], [5.5, 8.52, 26.04], [2.42, 3.42, 26.74], [-0.64, 6.35, 26.63], [-0.51, 3.56, 26.53], [2.26, 6.19, 26.92], [-2.49, 8.44, 27.28], [4.41, 1.22, 27.17], [6.22, 6.57, 26.92], [6.09, 3.19, 27.08], [2.69, 1.73, 27.08], [-0.8, 8.01, 27.14], [4.64, 4.76, 27.54], [7.59, 4.94, 27.42], [9.9, 0.7, 27.62], [7.71, 0.04, 27.19], [9.46, 2.43, 27.74], [7.75, 2.01, 28.04], [6.76, 0.68, 46.99], [3.62, 2.9, 46.99], [9.62, 0.71, 46.34], [4.56, 0.89, 46.28], [4.49, 4.48, 46.08], [7.96, 2.03, 46.08], [4.79, 8.56, 46.23], [-0.42, 8.52, 45.87], [2.56, 8.26, 45.13], [5.26, 6.35, 45.13], [7.68, 1.09, 44.38], [7.17, 8.79, 44.38], [4.76, 1.17, 44.02], [3.09, 6.15, 43.61], [2.87, 2.18, 43.45], [2.88, 9.52, 43.45], [6.16, 3.15, 43.32], [4.49, 8.13, 42.94], [1.47, 8.41, 42.32], [2.3, 0.48, 42.32], [6.66, 1.03, 41.82], [4.0, 2.92, 41.83], [9.65, 0.77, 41.25], [4.43, 0.7, 40.82], [4.61, 4.63, 40.7], [8.07, 2.19, 40.7], [4.78, 8.56, 40.59], [-0.45, 8.48, 40.15], [2.56, 8.23, 39.58], [5.21, 6.35, 39.58], [7.75, 0.9, 39.07], [6.95, 8.79, 39.07], [4.74, 1.15, 38.5], [3.06, 6.11, 38.06], [2.88, 2.18, 37.95], [2.88, 9.52, 37.95], [6.16, 3.15, 37.84], [4.47, 8.11, 37.4], [1.47, 8.37, 36.83], [2.28, 0.47, 36.83], [6.66, 1.03, 36.32], [4.0, 2.92, 36.33], [9.65, 0.77, 35.75], [4.43, 0.7, 35.32], [4.61, 4.63, 35.2], [8.07, 2.19, 35.2], [4.78, 8.56, 35.09], [-0.45, 8.48, 34.65], [2.56, 8.23, 34.08], [5.21, 6.35, 34.08], [7.76, 0.88, 33.62], [6.92, 8.8, 33.61], [4.7, 1.23, 32.99], [3.07, 6.14, 32.54], [2.85, 2.17, 32.39], [2.8, 9.6, 32.52], [5.95, 3.32, 32.32], [4.46, 8.15, 32.18], [1.5, 8.54, 31.31], [2.31, 0.4, 31.17], [6.65, 0.99, 30.85], [3.76, 3.07, 30.68], [9.6, 0.66, 30.4], [4.44, 0.53, 29.74], [4.76, 4.91, 29.61], [7.98, 2.28, 30.07], [4.88, 8.43, 30.09], [0.09, 8.25, 28.66], [3.0, 8.74, 28.56], [5.8, 6.64, 29.03], [-0.15, 5.57, 46.99], [7.08, 7.79, 46.99], [2.7, 5.61, 46.34], [8.01, 5.78, 46.28], [-2.43, 9.37, 46.08], [1.05, 6.92, 46.08], [1.33, 3.67, 46.23], [6.5, 3.63, 45.87], [-0.9, 3.37, 45.13], [1.8, 1.46, 45.13], [0.76, 5.98, 44.38], [3.71, 3.9, 44.38], [8.21, 6.06, 44.02], [-0.37, 1.26, 43.61], [6.33, 7.07, 43.45], [-0.58, 4.62, 43.45], [-0.76, 8.04, 43.32], [1.03, 3.24, 42.94], [8.38, 3.52, 42.32], [5.76, 5.37, 42.32], [-0.26, 5.92, 41.82], [7.46, 7.81, 41.83], [2.74, 5.66, 41.25], [7.89, 5.6, 40.82], [-2.31, 9.52, 40.7], [1.15, 7.08, 40.7], [1.32, 3.67, 40.59], [6.47, 3.59, 40.15], [-0.9, 3.34, 39.58], [1.76, 1.46, 39.58], [0.83, 5.79, 39.07], [3.49, 3.9, 39.07], [8.2, 6.04, 38.5], [-0.4, 1.22, 38.06], [6.34, 7.07, 37.95], [-0.58, 4.63, 37.95], [-0.76, 8.04, 37.84], [1.01, 3.22, 37.4], [8.39, 3.48, 36.83], [5.73, 5.36, 36.83], [-0.26, 5.92, 36.32], [7.46, 7.81, 36.33], [2.74, 5.66, 35.75], [7.89, 5.6, 35.32], [-2.31, 9.52, 35.2], [1.15, 7.08, 35.2], [1.32, 3.67, 35.09], [6.47, 3.59, 34.65], [-0.9, 3.34, 34.08], [1.76, 1.46, 34.08], [0.86, 5.77, 33.57], [3.53, 3.91, 33.53], [8.19, 6.08, 33.02], [-0.4, 1.23, 32.7], [6.44, 7.05, 32.55], [-0.56, 4.63, 32.45], [-0.64, 7.98, 32.17], [1.03, 3.2, 31.9], [8.25, 3.55, 31.58], [5.44, 5.54, 31.49], [-0.28, 5.81, 30.82], [7.55, 7.91, 30.74], [2.86, 5.86, 29.95], [8.09, 5.53, 29.7], [-2.49, 9.71, 29.58], [1.87, 7.1, 28.61], [1.55, 3.72, 29.67], [6.37, 3.64, 29.6], [-0.68, 3.28, 29.25], [2.11, 1.41, 28.71]], "relaxed_positions_A": [[2.89, 2.3, 6.77], [6.27, 4.74, 7.13], [4.39, 2.21, 7.54], [6.03, 1.92, 6.87], [2.37, 5.06, 7.55], [-0.4, 4.88, 7.48], [1.13, 3.18, 7.64], [0.95, 6.58, 7.97], [4.17, 7.96, 8.18], [7.53, 1.71, 7.86], [9.15, 1.07, 7.77], [2.61, 8.51, 7.88], [7.46, 6.0, 8.22], [4.8, 3.78, 8.3], [4.73, 6.34, 8.11], [7.62, 3.45, 8.31], [0.26, 8.62, 8.85], [1.24, 1.22, 8.86], [10.16, 0.24, 9.06], [-1.57, 4.86, 8.91], [3.47, 4.93, 8.98], [1.76, 9.61, 9.1], [6.73, 1.01, 9.32], [5.3, 8.72, 9.23], [2.34, 3.56, 9.67], [-0.52, 6.25, 9.73], [-0.54, 3.62, 9.86], [2.37, 6.26, 9.84], [-2.57, 8.49, 9.92], [4.19, 1.4, 9.33], [6.21, 6.73, 9.97], [6.19, 3.14, 10.13], [2.49, 1.82, 9.89], [-0.86, 7.96, 10.0], [4.67, 4.9, 10.54], [7.5, 4.93, 10.57], [2.14, 9.02, 10.79], [9.82, 0.8, 10.78], [0.88, 4.87, 11.08], [7.76, 0.02, 11.21], [2.6, 7.35, 11.18], [9.49, 2.49, 11.14], [4.29, 7.56, 11.59], [7.8, 2.3, 11.61], [-0.49, 8.42, 11.71], [2.28, 1.38, 11.62], [4.28, 0.58, 12.22], [-2.61, 9.16, 12.14], [7.79, 5.51, 12.19], [4.31, 4.3, 12.15], [5.27, 2.79, 12.19], [6.8, 6.98, 12.22], [0.14, 3.12, 12.42], [1.59, 6.66, 12.42], [-0.89, 5.78, 12.56], [2.62, 4.0, 12.56], [5.65, 9.19, 13.08], [6.45, 0.59, 13.08], [6.92, 2.45, 13.25], [1.73, 2.45, 13.25], [5.19, 7.34, 13.25], [0.0, 7.34, 13.25], [4.72, 5.48, 13.42], [7.38, 4.3, 13.42], [0.89, 8.89, 13.94], [0.84, 0.89, 13.94], [3.32, 1.77, 14.08], [-1.59, 8.01, 14.08], [8.51, 2.06, 14.25], [3.6, 7.72, 14.25], [-0.86, 4.28, 14.31], [2.59, 5.5, 14.31], [2.59, 9.17, 14.31], [9.51, 0.61, 14.31], [0.47, 6.26, 14.77], [1.26, 3.52, 14.77], [6.08, 7.16, 14.94], [6.02, 2.62, 14.94], [2.59, 0.0, 15.37], [6.05, 4.89, 15.37], [7.78, 7.34, 15.37], [4.32, 2.45, 15.37], [8.18, 5.67, 15.79], [3.92, 4.11, 15.79], [9.21, 0.08, 15.96], [2.9, 9.7, 15.96], [4.32, 7.95, 16.42], [7.78, 1.83, 16.42], [0.86, 3.06, 16.42], [0.86, 6.72, 16.42], [2.57, 6.26, 16.48], [-0.84, 3.52, 16.48], [4.02, 1.28, 16.65], [-2.29, 8.51, 16.65], [1.17, 1.36, 16.79], [0.56, 8.42, 16.79], [7.05, 3.83, 17.32], [5.05, 5.95, 17.32], [3.46, 4.89, 17.48], [5.19, 0.0, 17.48], [0.0, 0.0, 17.48], [-1.73, 4.89, 17.48], [-0.14, 5.95, 17.65], [1.87, 3.83, 17.65], [5.75, 8.42, 18.17], [6.35, 1.36, 18.17], [2.9, 8.51, 18.31], [9.21, 1.28, 18.31], [4.35, 3.52, 18.48], [7.75, 6.26, 18.48], [2.59, 1.83, 18.54], [-0.86, 7.95, 18.54], [6.05, 6.72, 18.54], [6.05, 3.06, 18.54], [-2.29, 9.7, 19.0], [4.02, 0.08, 19.0], [-1.26, 4.11, 19.17], [2.99, 5.67, 19.17], [4.32, 9.78, 19.6], [0.86, 4.89, 19.6], [-0.86, 2.45, 19.6], [2.59, 7.34, 19.6], [0.84, 2.62, 20.03], [0.89, 7.16, 20.03], [6.45, 3.52, 20.2], [5.65, 6.26, 20.2], [7.78, 5.5, 20.66], [4.32, 4.28, 20.66], [4.32, 0.61, 20.66], [-2.59, 9.17, 20.66], [-1.59, 7.72, 20.72], [3.32, 2.06, 20.72], [3.6, 8.01, 20.89], [8.51, 1.77, 20.89], [6.02, 0.89, 21.03], [6.08, 8.89, 21.03], [2.2, 4.3, 21.55], [-0.47, 5.48, 21.55], [0.0, 7.34, 21.72], [5.19, 7.34, 21.72], [1.73, 2.45, 21.72], [6.92, 2.45, 21.72], [1.26, 0.59, 21.89], [0.47, 9.19, 21.89], [7.82, 4.0, 22.41], [4.28, 5.78, 22.42], [6.78, 6.67, 22.54], [5.32, 3.13, 22.54], [1.62, 6.98, 22.8], [0.13, 2.8, 22.76], [2.6, 9.16, 22.77], [9.52, 0.61, 22.81], [-0.84, 4.28, 22.79], [2.58, 5.49, 22.82], [7.38, 1.37, 23.18], [4.7, 8.38, 23.24], [2.61, 2.28, 23.39], [-0.88, 7.54, 23.38], [6.05, 4.88, 23.85], [-0.89, 9.78, 23.77], [4.3, 2.49, 23.81], [-2.56, 7.32, 23.81], [4.65, 0.79, 24.14], [-2.94, 8.98, 24.31], [2.32, 4.96, 24.5], [-0.49, 4.88, 24.4], [0.96, 3.12, 24.97], [0.89, 6.67, 25.07], [4.35, 7.83, 24.86], [7.75, 1.95, 24.78], [9.35, 1.24, 25.02], [2.73, 8.52, 25.15], [7.52, 6.16, 25.07], [4.64, 3.56, 25.15], [4.62, 6.16, 25.29], [7.47, 3.6, 25.22], [0.18, 8.77, 25.83], [1.66, 1.02, 25.81], [-3.3, 9.7, 26.04], [-1.63, 4.92, 25.96], [3.42, 4.87, 26.14], [5.04, 0.15, 25.76], [6.57, 1.19, 25.86], [5.49, 8.53, 26.03], [2.42, 3.42, 26.75], [-0.64, 6.34, 26.64], [-0.51, 3.55, 26.54], [2.25, 6.19, 26.95], [-2.5, 8.42, 27.25], [4.41, 1.22, 27.18], [6.22, 6.57, 26.92], [6.09, 3.17, 27.09], [2.69, 1.73, 27.09], [-0.8, 8.01, 27.15], [4.65, 4.77, 27.54], [7.59, 4.94, 27.44], [9.91, 0.7, 27.61], [7.71, 0.03, 27.21], [9.48, 2.42, 27.75], [7.76, 2.0, 28.04], [6.77, 0.68, 46.99], [3.62, 2.91, 46.99], [9.62, 0.72, 46.35], [4.56, 0.9, 46.29], [4.49, 4.49, 46.09], [7.96, 2.03, 46.09], [4.79, 8.57, 46.24], [-0.42, 8.53, 45.88], [2.56, 8.27, 45.14], [5.26, 6.36, 45.14], [7.68, 1.1, 44.38], [7.17, 8.8, 44.38], [4.76, 1.18, 44.03], [3.09, 6.16, 43.61], [2.87, 2.19, 43.46], [2.88, 9.52, 43.46], [6.16, 3.16, 43.33], [4.49, 8.14, 42.94], [1.47, 8.42, 42.33], [2.3, 0.49, 42.32], [6.66, 1.04, 41.83], [4.0, 2.93, 41.84], [9.66, 0.78, 41.26], [4.43, 0.71, 40.83], [4.61, 4.64, 40.71], [8.07, 2.2, 40.71], [4.78, 8.57, 40.6], [-0.45, 8.49, 40.16], [2.56, 8.24, 39.59], [5.22, 6.35, 39.59], [7.75, 0.9, 39.08], [6.95, 8.8, 39.08], [4.74, 1.15, 38.51], [3.06, 6.12, 38.07], [2.88, 2.19, 37.96], [2.88, 9.53, 37.96], [6.16, 3.16, 37.84], [4.47, 8.12, 37.41], [1.47, 8.38, 36.84], [2.28, 0.48, 36.83], [6.66, 1.04, 36.33], [4.0, 2.93, 36.34], [9.66, 0.78, 35.76], [4.43, 0.71, 35.33], [4.61, 4.64, 35.21], [8.07, 2.2, 35.21], [4.78, 8.57, 35.1], [-0.45, 8.49, 34.66], [2.56, 8.24, 34.09], [5.22, 6.35, 34.09], [7.74, 0.91, 33.62], [6.94, 8.81, 33.6], [4.69, 1.22, 32.98], [3.06, 6.15, 32.53], [2.85, 2.18, 32.4], [2.8, 9.6, 32.53], [5.96, 3.31, 32.34], [4.47, 8.17, 32.2], [1.52, 8.51, 31.31], [2.3, 0.41, 31.19], [6.64, 0.99, 30.85], [3.75, 3.06, 30.69], [9.6, 0.65, 30.4], [4.44, 0.55, 29.76], [4.75, 4.91, 29.61], [7.98, 2.28, 30.07], [4.87, 8.42, 30.09], [0.06, 8.27, 28.67], [2.98, 8.75, 28.57], [5.79, 6.65, 29.02], [-0.15, 5.58, 46.99], [7.08, 7.8, 46.99], [2.71, 5.61, 46.35], [8.02, 5.79, 46.29], [-2.43, 9.38, 46.09], [1.05, 6.93, 46.09], [1.33, 3.68, 46.24], [6.5, 3.64, 45.88], [-0.9, 3.38, 45.14], [1.8, 1.47, 45.14], [0.76, 5.99, 44.38], [3.71, 3.9, 44.38], [8.21, 6.07, 44.03], [-0.37, 1.27, 43.61], [6.33, 7.08, 43.46], [-0.58, 4.63, 43.46], [-0.76, 8.05, 43.33], [1.03, 3.25, 42.94], [8.39, 3.52, 42.33], [5.76, 5.38, 42.32], [-0.26, 5.93, 41.83], [7.46, 7.82, 41.84], [2.74, 5.67, 41.26], [7.89, 5.6, 40.83], [-2.31, 9.53, 40.71], [1.15, 7.09, 40.71], [1.32, 3.67, 40.6], [6.47, 3.6, 40.16], [-0.9, 3.35, 39.59], [1.76, 1.46, 39.59], [0.83, 5.8, 39.08], [3.49, 3.91, 39.08], [8.2, 6.05, 38.51], [-0.4, 1.23, 38.07], [6.34, 7.08, 37.96], [-0.58, 4.64, 37.96], [-0.76, 8.05, 37.84], [1.01, 3.23, 37.41], [8.39, 3.49, 36.84], [5.73, 5.37, 36.83], [-0.26, 5.93, 36.33], [7.46, 7.82, 36.34], [2.74, 5.67, 35.76], [7.89, 5.6, 35.33], [-2.31, 9.53, 35.21], [1.15, 7.09, 35.21], [1.32, 3.67, 35.1], [6.47, 3.6, 34.66], [-0.9, 3.35, 34.09], [1.76, 1.46, 34.09], [0.85, 5.81, 33.55], [3.53, 3.91, 33.53], [8.2, 6.07, 33.0], [-0.41, 1.24, 32.71], [6.45, 7.05, 32.56], [-0.56, 4.63, 32.44], [-0.63, 7.98, 32.19], [1.03, 3.21, 31.91], [8.26, 3.53, 31.58], [5.46, 5.55, 31.47], [-0.25, 5.79, 30.79], [7.55, 7.9, 30.74], [2.87, 5.88, 29.96], [8.06, 5.54, 29.72], [-2.48, 9.72, 29.61], [1.83, 7.11, 28.64], [1.55, 3.73, 29.67], [6.36, 3.62, 29.59], [-0.67, 3.26, 29.26], [2.12, 1.42, 28.72]], "largest_force_eV_per_A": 0.075}, "notes_on_the_results": {"warnings": ["Y₃Al₅O₁₂'s bare levels, and so the dipole, are those of its partly filled plane, and may be far from a real surface's. So may the line-up, where the crystals hardly bond.", "In the slab of LaScO₃, the elements' potentials have shifted from the bulk's by amounts that differ by 0.46 eV, and their mean places its edges.", "The joined cell has rearranged, moving an atom of Sc in LaScO₃ by 1.3 Å, and another search could end elsewhere.", "The crystals have begun to react or mix, and the values include that. These atoms have lost at least half of their shortest bonds to their own crystal, and are bonded to the other: 1 O of LaScO₃ (from Sc to Al).", "Alone, the slab of Y₃Al₅O₁₂ has rearranged, moving an atom of O by 2.8 Å. Its bare levels are that slab's, and the work is measured against it.", "The method joins the film to the table's slab again only where under 0.5 J/m² of work is left, so this joined cell is the search's own, and may not be the lowest. A lower one would have a higher work, and could have another line-up and dipole.", "The comparison with measurements had each search's own bare slabs and joined cell, so it doesn't test a work that is found this way."]}, "run_times": ["structure search with the learned potential PET-MAD and D3 (340 atoms): 2,343 s on 16 vCPUs (AMD EPYC).", "r²SCAN+rVV10 potentials and edges of a bulk crystal in our DFT code, 2 runs (20 to 80 atoms): 11 to 13 s each on 16 vCPUs (AMD EPYC).", "HSE06 band edges of a bulk crystal in our DFT code, 2 runs (20 to 80 atoms): 10 to 28 s each on 60 vCPUs (AMD EPYC).", "r²SCAN+rVV10 relaxation of a slab in our DFT code, 5 runs (140 to 340 atoms): 138 to 1,706 s each on 16 vCPUs (Intel Xeon).", "r²SCAN+rVV10 single point of a slab in our DFT code, 5 runs (140 to 340 atoms): 63 to 372 s each on 16 vCPUs (Intel Xeon).", "r²SCAN+rVV10 single point of the table's slab in our DFT code (200 atoms): 101 s on 16 vCPUs (AMD EPYC).", "HSE06 band edges of Y₃Al₅O₁₂, at listed points and over the zone, in our DFT code (80 atoms): 61 s on 16 vCPUs (AMD EPYC).", "HSE06 band edges of LaScO₃, at listed points and over the zone, in our DFT code (20 atoms): 21 s on 16 vCPUs (AMD EPYC)."]}